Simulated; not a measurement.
{"property": "how strain changes a point defect's energies", "host": "SiGe ordered as zinc blende", "formula": "SiGe", "defect": "Sn on a site of Ge", "symbol": "Sn_Ge", "method": "Plane-wave PAW DFT, in a supercell of 256 sites with one k-point away from Γ, Gaussian smearing of 0.01 eV and no symmetry, at 0 K and without vibrations, dispersion or spin–orbit coupling. Each charge starts from its own lowest site, structure and spin, which a search of many sites, rebonded shapes and random moves had found in r²SCAN and HSE06, without strain and with an older build. HSE06 relaxed the atoms to 0.005 eV/Å without strain, and to 0.01 at each strain of the series. DD-r²SCAN and r²SCAN each moved the atoms again, without strain. Each method has its own lattice and elastic constants, and its cutoff's middle is 390 eV in HSE06, 450 eV in DD-r²SCAN and 450 eV in r²SCAN. DD-r²SCAN is a dielectric-dependent global hybrid on r²SCAN, whose 7.7% of exact exchange is the inverse of r²SCAN's optical permittivity. G₀W₀ gives only the slope of the host's gap, on r²SCAN's orbitals and lattice and among 6×6×6 k-points. Each relaxed cell was searched for lower electronic states. A strained one starts from the unstrained structure and magnetic order, so another form may come lower under strain. Dipoles come from the stress less the perfect supercell's, averaged over the defect's own symmetry.", "known_error": "Against measurements, and as a share of their mean size, HSE06 missed the volumes of 12 dopants in Si, Ge, GaAs and diamond by 20% on average, the pressure shifts of 16 levels in Si, Ge, GaAs and InP by 19%, and the traceless dipoles of 6 defects in Si and diamond by 26%, with every clear sign right. Most of those levels' shifts are largely the band's own. No other host was checked, and so no oxide or nitride.", "definitions": "Strain and stress are positive in tension. The conventional cell's a lies along x and its b in the plane of x and y, and tensors are listed as xx, yy, zz, yz, xz and xy. The elastic dipole is minus the formation energy's slope in the strain, with the atoms' chemical potentials fixed. The relaxation volume is that energy's slope in the pressure, where 1 Å³ is 6.24 meV/GPa. It's the crystal's change of volume at a fixed number of sites. An atom's listed neighbours are only its nearest, and may leave out bonds that are over about a tenth longer. Under biaxial strain the crystal is a film on the named plane with a free face, and under uniaxial stress a bar along the named direction with free sides, both by linear elasticity.", "notes": ["At the charge 0: The search met a lower arrangement of the same atoms, as another defect or with the host rebuilt, so this one is only metastable."], "host_crystal": {"space_group": "F-43m", "a_b_c_Å": {"HSE06": [5.551, 5.551, 5.551], "DD-r²SCAN": [5.539, 5.539, 5.539], "r²SCAN": [5.547, 5.547, 5.547]}, "volume_per_atom_Å3": {"HSE06": 21.38, "DD-r²SCAN": 21.24, "r²SCAN": 21.33}, "bulk_modulus_GPa": {"HSE06": 85, "DD-r²SCAN": 87, "r²SCAN": 84}, "elastic_constants_in_HSE06_GPa": {"C11": 150, "C12": 53, "C44": 76}, "band_gap_eV": {"HSE06": 1.1, "DD-r²SCAN": 1.08, "r²SCAN": 0.77}, "gap_under_pressure_meV_per_GPa": {"HSE06": -17.6, "DD-r²SCAN": -16.5, "r²SCAN": -17.5, "G₀W₀": -11.4}}, "states": [{"charge": 0, "net_spin_μB": 0, "structure_in_HSE06": {"point_group_within_0.04_Å": "-43m", "in_words": "One Sn has 4 Si at 2.54 Å, and lies on a site of Ge, which in the perfect crystal has 4 neighbours at a mean 2.40 Å.", "nearest_atoms_Å": ["Sn 0.00 0.00 0.00", "Si -1.47 1.47 1.47", "Si -1.47 -1.47 -1.47", "Si 1.47 1.47 -1.47", "Si 1.47 -1.47 1.47"]}, "Bader_charges_and_volumes_in_HSE06": "Sn +0.21 e and 26.3 Å³; the perfect host's Ge -0.29 e and 23.2 Å³; the perfect host's Si +0.29 e and 19.6 Å³", "elastic_dipole_eV": {"HSE06": [5.6, 5.6, 5.6, 0.0, 0.0, 0.0], "DD-r²SCAN": [5.8, 5.8, 5.8, 0.0, 0.0, 0.0], "r²SCAN": [5.7, 5.7, 5.7, 0.0, 0.0, 0.0]}, "relaxation_volume_Å3": {"HSE06": 10.5, "DD-r²SCAN": 10.7, "r²SCAN": 10.8}, "slopes_of_the_formation_energy": {"meV_per_%_of_biaxial_strain": {"(0 0 1)": {"HSE06": -72, "DD-r²SCAN": -75, "r²SCAN": -74}}, "meV_per_%_of_strain_under_uniaxial_stress": {"[1 1 0]": {"HSE06": -35, "DD-r²SCAN": -36, "r²SCAN": -36}}}}], "agreement_of_the_methods": "Each of the defect's volumes and slopes has 3 methods. Of the 3 that aren't close to zero, they agree on every sign, and their range is a median 4% of the largest size.", "series_in_HSE06": {"hydrostatic_pressure": {"volume_change_%": [-1.5, 0.0, 1.5], "pressure_GPa": [1.32, 0.0, -1.23], "band_gap_eV": [1.074, 1.096, 1.118], "charge_0": {"change_in_formation_energy_meV": [85, 0, -82], "mean_distance_from_Sn_to_its_4_nearest_Si_Å": [2.528, 2.54, 2.552]}}, "biaxial_strain_on_(0 0 1)": {"strain_%": [-2.0, -1.0, 0.0, 1.0, 2.0], "stress_GPa": [-3.53, -1.71, 0.0, 1.6, 3.09], "volume_change_per_unit_strain": 1.29, "band_gap_eV": [0.855, 0.977, 1.096, 0.923, 0.755], "charge_0": {"change_in_formation_energy_meV": [146, 72, 0, -71, -141], "mean_distance_from_Sn_to_its_4_nearest_Si_Å": [2.521, 2.53, 2.54, 2.551, 2.56]}}, "uniaxial_stress_along_[1 1 0]": {"strain_%": [-1.0, 0.0, 1.0], "stress_GPa": [-1.62, 0.0, 1.55], "volume_change_per_unit_strain": 0.62, "band_gap_eV": [0.991, 1.096, 1.006], "charge_0": {"change_in_formation_energy_meV": [35, 0, -34], "mean_distance_from_Sn_to_its_4_nearest_Si_Å": [2.535, 2.54, 2.544]}}}, "run_times": ["HSE06 relaxation and search for lower states of the perfect supercell, in the DFT code (256 atoms): 55 s on one H200.", "HSE06 relaxation and search for lower states, in the DFT code (256 atoms): 2,189 s on 32 vCPUs (AMD EPYC 9755).", "HSE06 relaxations and searches for lower states under strain of the perfect supercell, in the DFT code, 3 runs (256 atoms): 92 to 180 s each on one H200.", "HSE06 relaxations and searches for lower states under strain, in the DFT code (256 atoms): 13,150 s on 32 vCPUs (AMD EPYC).", "DD-r²SCAN relaxation and search for lower states of the perfect supercell, in the DFT code (256 atoms): 74 s on one H200.", "DD-r²SCAN relaxation and search for lower states, in the DFT code (256 atoms): 78 s on one H100.", "r²SCAN relaxation and search for lower states of the perfect supercell, in the DFT code (256 atoms): 131 s on 32 vCPUs (AMD EPYC).", "r²SCAN relaxation and search for lower states, in the DFT code (256 atoms): 217 s on 32 vCPUs (AMD EPYC)."]}